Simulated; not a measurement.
{"formula": "Na2RaSnS4", "space_group": "I-42m", "property": "orbital make-up of the electronic states", "method": {"name": "r²SCAN+rVV10, with Löwdin's projections of the states", "program": "our DFT code", "known_error": "In our tests on 61 crystals, our DFT code and VASP agreed within 0.05 eV on a centre and 1 point on a share nine times in ten, but another choice of orbitals often changes a share by 10 to 60% of itself, and typically moves a centre by 0.1 eV, or by 0.3 for an early metal's d and 0.7 for a metal's p."}, "notes": ["Our DFT code projects the states on free atoms' orbitals, made orthogonal by Löwdin's method, and our own script averages over energy, so counts and shares are approximate.", "A shell's centre is the mean energy of the middle 80% of its filled states, over all its element's atoms, and its marks are the means around their 10% and 90% points. Its count includes its share of the bonds, so a formally empty shell has one too.", "Energies are from the valence-band top, and states are counted down to −17 eV. A shell may have gaps between its marks, so its centre is a mean and needn't be a level. Weight in a distant band can pull a mark far out, and the centre too.", "The shares of the highest filled and the lowest empty state are means over any states that are degenerate with them. Those within 0.3 eV can differ, since a flatter band nearby can outweigh that state.", "The empty d shell of Ra is projected on for the shares, and not for the counts.", "The d shell of Ra is wide enough to take in part of the neighbours' states, so its weight in the filled states can be too high.", "These states are calculated without spin–orbit coupling, which would split Sn 5p.", "The remaining notes are on the crystal's structure and ground state.", "Nearly all the compounds of Ra from which the hull is built are copies of like elements' compounds, so a missing competing phase is likelier than usual.", "The gap in r²SCAN+rVV10 is typically 20 to 30% too narrow, by our tests."], "caution": "Some of these results are doubtful; see the notes after them.", "values": {"filled_shells": {"Sn 5s": {"electrons_per_atom": 1.1, "centre_eV": -7.69, "lower_mark_eV": -12.4, "upper_mark_eV": -5.6}, "Sn 5p": {"electrons_per_atom": 2.0, "centre_eV": null, "lower_mark_eV": null, "upper_mark_eV": -2.1}, "S 3p": {"electrons_per_atom": 5.0, "centre_eV": -1.24, "lower_mark_eV": -3.3, "upper_mark_eV": -0.3}}, "shares_within_0.3_eV_of_the_valence_band_top_percent": {"S 3p": 97, "Ra 6d": 1, "the rest": 2}, "shares_within_0.3_eV_of_the_conduction_band_bottom_percent": {"S 3p": 30, "Sn 5s": 18, "Ra 6d": 2, "the rest": 50}, "shares_of_the_highest_filled_state_percent": {"S 3p": 99, "the rest": 1}, "shares_of_the_lowest_empty_state_percent": {"S 3p": 22, "Sn 5s": 15, "Ra 6d": 1, "the rest": 63}}, "structure": {"cell": {"a": 7.253, "c": 8.208}, "sites": [["Na", "4d", 0, 0.5, 0.25], ["Ra", "2a", 0, 0, 0], ["Sn", "2b", 0, 0, 0.5], ["S", "8i", 0.1939, 0.1939, 0.3364]], "relaxed_in": "r²SCAN+rVV10", "starting_structure": "a guess, made by putting other elements into another crystal's structure, with its cell estimated from like compounds, by learned potentials and a fit to DFT's volumes"}, "ground_state": {"method": "r²SCAN+rVV10", "program": "our DFT code", "energy_above_hull_meV_per_atom": 0, "magnetic_order": "none"}, "notes_on_the_results": {"notes": ["Part of Sn 5p lies far down, among the s bands, which pull its lower mark down to −11.4 eV, and can pull its centre too, which comes out at −5.05 eV, so neither is given as a value.", "The rest of the states lies in shells that aren't named, such as most elements' outer s, or in no orbital, as between the atoms. At the conduction-band bottom it is so large that the named shells are a poor description. Most metals' empty p shells aren't projected on, so their neighbours' counts and shares take in part of that weight."]}, "run_times": {"this_property": ["Our DFT code, r²SCAN+rVV10 single point with density of states, 2 runs (8 atoms, 5×5×5 k-mesh, 11×11×11 k-mesh for the density of states): 21 s each on 16 vCPUs (Intel Xeon).", "Of these, the runs added for the analysis of the shells (methods run: r²SCAN+rVV10) used 5.6 vCPU-minutes.", "Of these, the runs added for the analysis of the band edges (methods run: r²SCAN+rVV10) used 5.6 vCPU-minutes.", "A calculation may also rest on runs that weren't added for it."]}}